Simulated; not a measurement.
{"title": "B dissolved in NiSi₂, between its sites and at its vacancies", "series": ["B in silicides, at vacancies", "B in silicides, between the sites", "Light impurities in NiSi₂, at Ni vacancies", "Light impurities in NiSi₂, at Si vacancies", "Light impurities in NiSi₂, between the sites"], "method": "Plane-wave PAW DFT in VASP 6.6.1, in a neutral periodic cell of the ideal crystal, of fixed size, with no spin–orbit coupling. The supercells have no spin, though PBEsol tested the guest's main structures for a moment. The learned potentials PET-MAD-S 1.6 and PET-OMat-S 1.0 proposed structures and shaped the optimiser's steps, and give none of the values. r²SCAN relaxed them with quicker settings: a coarse 2×2×2 k-mesh, a smearing of 0.2 eV, a cutoff of 400 eV, and softer PAW datasets, some with fewer semicore shells. Those also gave the guest's force constants, by central differences with the host held still. Its final energies are single points at 500 eV, with the recommended or harder datasets, on a 4×4×4 mesh in the coarse mesh's density (Harris's energy), extrapolated from a smearing of 0.1 eV to none. For those each structure was given any symmetry that it had within 0.1 Å, and stretched to those datasets' lattice, which was relaxed at 800 eV. r²SCAN+rVV10, PBEsol and RPBE gave single points at those structures on the coarse mesh, stretched to each one's own lattice (for r²SCAN+rVV10 only to first order, by the pressure), and take r²SCAN's correction for the mesh and its force constants. Each relaxed its own gases and elements.", "search": "Each potential relaxed the guest from starts all over the crystal and within 2.8 Å of each vacancy, and shook the lowest forms. Forms with a neighbour of another element in the vacancy, and the guest at that neighbour's site, were also sought. r²SCAN screened the unlike low ones by single points, and relaxed the likeliest. A lower form can be missed, and the guest meets no other defect or guest. Twenty random cases were searched again, harder and from another seed but with the same potentials. They gave no lower interstitial, and one trap that was 0.04 eV lower. ", "definitions": "A solution energy is that of putting one guest atom in the crystal, in the lowest form found, and is positive where that costs energy. It's static unless it has the zero-point energies, of the guest and the gas alone. At a vacancy the guest may take the empty site or lie beside it, and the removed atom joins its own pure element (face-centred cubic Ni; diamond-cubic Si), so those energies are lower in a crystal that is poor in that element, and the sites are not for one equilibrium. A binding energy is that gained when an interstitial guest meets a vacancy that is already there. A solubility is the guests per host atom in equilibrium with 1 bar of each named gas, for an ideal gas and guests that don't meet. Above about −2 it only says how far the guest's activity must fall for the solution to be dilute, and any compound that the guest forms with the host would cap it. Values at a temperature count the guest's own harmonic vibrations and its equivalent places, but not the host's vibrations, expansion, melting or changes of phase, which can be worth a decade or two. A relaxation volume is the defect's swelling of the crystal at a fixed shape: the rise in the cell's pressure times its volume, over the bulk modulus for an even scaling of the perfect crystal. A free crystal's can differ much where the crystal is anisotropic or its atoms shift under pressure, and a small one even in sign. The strain energy is roughly what the even swelling would release, and hasn't been taken off.", "known_errors": "We found no sound measurement for this sort of guest and host, so these values are unchecked. In tests, a still finer mesh moved solution and binding energies by up to 0.07 eV (6%) in eight cases, harder datasets at 600 eV by up to 0.04 eV (1%) in six, and a self-consistent density moved five solution energies by up to 0.03 eV (1%). Seventeen metals' vacancies were within 3% of a second program's. The fine mesh's own correction can be 0.6 eV (20 to 60%), so the other methods, which borrow it, aren't wholly independent. The cell's size wasn't tested. Relaxation volumes come from the coarse mesh, and were up to 12% off for five interstitials, and probably about 20% for copper's vacancy, though one doubtful test gave 50%.", "host": {"name": "NiSi₂", "structure": "fluorite", "space_group": "Fm-3m (225)", "r²SCAN lattice constants, Å": [5.385, 5.385, 5.385], "r²SCAN bulk modulus, under a uniform stretch with no relaxation, GPa": 159, "supercell": "192 sites, about 15 Å or more from their images", "formation energy, eV per atom": {"r²SCAN": -0.35, "r²SCAN+rVV10": -0.36, "PBEsol": -0.45, "RPBE": -0.31}, "r²SCAN mean Bader charges, e": {"Ni": -1.01, "Si": 0.51}}, "forms": {"as an interstitial": {"solution energy, eV": {"from α-rhombohedral B": {"static": {"r²SCAN": 3.76, "r²SCAN+rVV10": 3.81, "PBEsol": 3.38, "RPBE": 3.21}}, "from B₂H₆, leaving H₂": {"static": {"r²SCAN": 3.88, "r²SCAN+rVV10": 3.84, "PBEsol": 3.43, "RPBE": 3.35}, "with zero-point energies": {"r²SCAN": 3.55, "r²SCAN+rVV10": 3.49, "PBEsol": 3.09, "RPBE": 3.01}}}, "agreement": "r²SCAN, r²SCAN+rVV10, PBEsol and RPBE put the static solution energy from α-rhombohedral B from 3.21 to 3.81 eV, a spread of 16% of r²SCAN's value.", "log₁₀ of the solubility in this form": {"under B₂H₆ and H₂": {"100 °C": {"r²SCAN": -43.9, "r²SCAN+rVV10": -43.1, "PBEsol": -37.8, "RPBE": -36.6}, "400 °C": {"r²SCAN": -21.5, "r²SCAN+rVV10": -21.1, "PBEsol": -18.4, "RPBE": -17.5}, "800 °C": {"r²SCAN": -11.0, "r²SCAN+rVV10": -10.8, "PBEsol": -9.2, "RPBE": -8.5}}}, "r²SCAN's lowest form": {"form": "The guest lies 0.76 Å from the nearest site, which is one of Ni. Site with no atom of its own within 0.7 Å: Ni (0.8 Å from the guest). An atom of Ni (1.9 Å from the guest) lies off the sites, or shares one.", "guest's nearest atoms' distances, Å": {"Ni": [1.9], "Si": [2.06, 2.06, 2.06, 2.06]}, "guest's Bader charge, e": -1.46, "guest's Bader volume, Å³": 12.6, "quanta of the guest's vibrations, meV": [65, 65, 78], "relaxation volume, Å³": 17.8, "strain energy of the fixed cell, eV": 0.06, "atoms around the guest (x y z from it, Å)": "Ni 0.00 -1.90 0.00; Si -1.37 0.70 1.37; Si 1.37 0.70 1.37; Si -1.37 0.70 -1.37; Si 1.37 0.70 -1.37; Si -1.51 -2.23 1.51; Si 1.51 -2.23 1.51; Si -1.51 -2.23 -1.51; Si 1.51 -2.23 -1.51; Ni 0.00 2.00 2.75; Ni -2.75 2.00 0.00; Ni 2.75 2.00 0.00; Ni 0.00 2.00 -2.75"}, "other low forms": [{"static energy over that form, eV": {"r²SCAN": 0.05, "r²SCAN+rVV10": 0.03, "PBEsol": 0.01, "RPBE": 0.05}, "in r²SCAN": {"form": "The guest lies 0.96 Å from the nearest site, which is one of Si. Site with no atom of its own within 0.7 Å: Si (1.0 Å from the guest). An atom of Si (1.8 Å from the guest) lies off the sites, or shares one.", "guest's nearest atoms' distances, Å": {"Ni": [1.82], "Si": [1.84, 2.2, 2.2, 2.2]}, "guest's Bader charge, e": -1.17, "guest's Bader volume, Å³": 12.0, "quanta of the guest's vibrations, meV": [35, 35, 126], "relaxation volume, Å³": 16.0, "strain energy of the fixed cell, eV": 0.05, "atoms around the guest (x y z from it, Å)": "Ni 1.05 -1.05 1.05; Si -1.06 1.06 -1.06; Si 2.08 0.52 -0.52; Si -0.52 0.52 2.08; Si -0.52 -2.08 -0.52; Ni -1.99 -0.80 -1.99; Ni -1.99 1.99 0.80; Ni 0.80 1.99 -1.99; Si 2.24 0.51 2.24; Si 2.24 -2.24 -0.51; Si -0.51 -2.24 2.24; Si -0.57 3.37 -0.57; Si -0.57 0.57 -3.37; Si -3.37 0.57 -0.57"}}, {"static energy over that form, eV": {"r²SCAN": 0.04, "r²SCAN+rVV10": -0.02, "PBEsol": -0.19, "RPBE": 0.0}, "in r²SCAN": {"form": "The guest lies 1.32 Å from the nearest site, which is one of Si.", "guest's nearest atoms' distances, Å": {"Si": [1.85, 2.21, 2.21, 2.21], "Ni": [2.24, 2.24, 2.24]}, "guest's Bader charge, e": -1.25, "guest's Bader volume, Å³": 10.8, "quanta of the guest's vibrations, meV": [46, 46, 85], "relaxation volume, Å³": 11.3, "strain energy of the fixed cell, eV": 0.03, "atoms around the guest (x y z from it, Å)": "Si 1.07 -1.07 1.07; Si 0.69 1.98 0.69; Si 0.69 -0.69 -1.98; Si -1.98 -0.69 0.69; Ni -0.57 -2.08 -0.57; Ni -0.57 0.57 2.09; Ni 2.09 0.57 -0.57; Si -1.95 -0.73 -1.95; Si -1.95 1.95 0.73; Si 0.73 1.95 -1.95; Si -1.95 1.95 -1.95; Ni -3.33 0.62 -0.62; Ni -0.62 0.62 -3.33; Ni -0.62 3.33 -0.62"}}]}, "at the Ni vacancy": {"lone vacancy's formation energy, eV": {"r²SCAN": 2.5, "r²SCAN+rVV10": 2.49, "PBEsol": 2.39, "RPBE": 2.21}, "solution energy, with the making of the vacancy, eV": {"from α-rhombohedral B": {"static": {"r²SCAN": 3.47, "r²SCAN+rVV10": 3.45, "PBEsol": 3.15, "RPBE": 2.97}}, "from B₂H₆, leaving H₂": {"static": {"r²SCAN": 3.6, "r²SCAN+rVV10": 3.49, "PBEsol": 3.2, "RPBE": 3.1}, "with zero-point energies": {"r²SCAN": 3.21, "r²SCAN+rVV10": 3.1, "PBEsol": 2.82, "RPBE": 2.72}}}, "binding energy, eV": {"static": {"r²SCAN": 2.79, "r²SCAN+rVV10": 2.84, "PBEsol": 2.62, "RPBE": 2.45}, "with zero-point energies": {"r²SCAN": 2.84, "r²SCAN+rVV10": 2.88, "PBEsol": 2.66, "RPBE": 2.49}}, "agreement": "r²SCAN, r²SCAN+rVV10, PBEsol and RPBE put the static binding energy from 2.45 to 2.84 eV, a spread of 14% of r²SCAN's value.", "log₁₀ of the vacancies per host atom that would trap half of the guests": {"100 °C": {"r²SCAN": -38.1, "r²SCAN+rVV10": -38.7, "PBEsol": -35.8, "RPBE": -33.4}, "400 °C": {"r²SCAN": -21.1, "r²SCAN+rVV10": -21.4, "PBEsol": -20.0, "RPBE": -18.5}, "800 °C": {"r²SCAN": -13.2, "r²SCAN+rVV10": -13.4, "PBEsol": -12.6, "RPBE": -11.5}}, "in r²SCAN": {"form": "The guest is on a site of Ni, 0.0 Å from its centre.", "guest's nearest atoms' distances, Å": {"Si": [2.29, 2.29, 2.29, 2.29, 2.29, 2.29, 2.29, 2.29]}, "guest's Bader charge, e": -1.01, "guest's Bader volume, Å³": 11.0, "quanta of the guest's vibrations, meV": [32, 32, 32], "relaxation volume, Å³": -0.9, "strain energy of the fixed cell, eV": 0.0, "atoms around the guest (x y z from it, Å)": "Si 1.32 1.32 1.32; Si 1.32 -1.32 -1.32; Si -1.32 1.32 -1.32; Si 1.32 1.32 -1.32; Si -1.32 -1.32 1.32; Si 1.32 -1.32 1.32; Si -1.32 1.32 1.32; Si -1.32 -1.32 -1.32"}}, "at the Si vacancy": {"lone vacancy's formation energy, eV": {"r²SCAN+rVV10": 0.32, "PBEsol": 0.8, "RPBE": 0.68}, "solution energy, with the making of the vacancy, eV": {"from α-rhombohedral B": {"static": {"r²SCAN": 1.43, "r²SCAN+rVV10": 1.43, "PBEsol": 1.61, "RPBE": 1.56}}, "from B₂H₆, leaving H₂": {"static": {"r²SCAN": 1.55, "r²SCAN+rVV10": 1.47, "PBEsol": 1.66, "RPBE": 1.7}, "with zero-point energies": {"r²SCAN": 1.16, "r²SCAN+rVV10": 1.07, "PBEsol": 1.28, "RPBE": 1.32}}}, "binding energy, eV": {"static": {"r²SCAN": 2.58, "r²SCAN+rVV10": 2.7, "PBEsol": 2.57, "RPBE": 2.32}, "with zero-point energies": {"r²SCAN": 2.64, "r²SCAN+rVV10": 2.74, "PBEsol": 2.61, "RPBE": 2.37}}, "log₁₀ of the vacancies per host atom that would trap half of the guests": {"100 °C": {"r²SCAN": -35.4, "r²SCAN+rVV10": -36.8, "PBEsol": -35.2, "RPBE": -31.7}, "400 °C": {"r²SCAN": -19.6, "r²SCAN+rVV10": -20.3, "PBEsol": -19.6, "RPBE": -17.5}, "800 °C": {"r²SCAN": -12.2, "r²SCAN+rVV10": -12.7, "PBEsol": -12.4, "RPBE": -11.0}}, "in r²SCAN": {"form": "The guest is on a site of Si, 0.0 Å from its centre.", "guest's nearest atoms' distances, Å": {"Ni": [2.27, 2.27, 2.27, 2.27], "Si": [2.63, 2.63, 2.63, 2.63, 2.63, 2.63]}, "guest's Bader charge, e": -0.13, "guest's Bader volume, Å³": 10.5, "quanta of the guest's vibrations, meV": [32, 32, 32], "relaxation volume, Å³": -8.3, "strain energy of the fixed cell, eV": 0.01, "atoms around the guest (x y z from it, Å)": "Ni -1.31 -1.31 -1.31; Ni -1.31 1.31 1.31; Ni 1.31 -1.31 1.31; Ni 1.31 1.31 -1.31; Si 2.63 0.00 0.00; Si 0.00 2.63 0.00; Si 0.00 0.00 -2.63; Si 0.00 0.00 2.63; Si 0.00 -2.63 0.00; Si -2.63 0.00 0.00"}}}, "run_times": ["a perfect crystal, relaxed in r²SCAN in VASP, 5 runs (1 to 12 atoms): 63 to 417 s each on 32 vCPUs (AMD EPYC, Intel Xeon).", "a perfect crystal, relaxed in PBEsol in VASP, 4 runs (1 to 12 atoms): 35 to 209 s each on 32 vCPUs (AMD EPYC, Intel Xeon).", "a perfect crystal, relaxed in RPBE in VASP, 4 runs (1 to 12 atoms): 33 to 324 s each on 32 vCPUs (AMD EPYC, Intel Xeon).", "a perfect crystal, relaxed in r²SCAN+rVV10 in VASP, 4 runs (1 to 12 atoms): 77 to 400 s each on 32 vCPUs (AMD EPYC, Intel Xeon).", "a reference gas, relaxed in r²SCAN in VASP, with its vibrations, 2 runs (2 to 8 atoms): 197 to 926 s each on 16 vCPUs (AMD EPYC).", "a reference gas, relaxed in PBEsol in VASP, with its vibrations, 2 runs (2 to 8 atoms): 195 to 347 s each on 16 vCPUs (AMD EPYC).", "a reference gas, relaxed in RPBE in VASP, with its vibrations, 2 runs (2 to 8 atoms): 90 to 338 s each on 16 vCPUs (AMD EPYC).", "a reference gas, relaxed in r²SCAN+rVV10 in VASP, with its vibrations, 2 runs (2 to 8 atoms): 550 to 2,376 s each on 16 vCPUs (AMD EPYC).", "single points in r²SCAN and r²SCAN+rVV10 in VASP, with Bader charges by critic2, and r²SCAN's levels on the fine mesh, 13 runs (191 to 193 atoms): 4,833 to 20,657 s each on 32 vCPUs (AMD EPYC, Intel Xeon).", "a PBEsol single point in VASP, on the coarse mesh, 13 runs (191 to 193 atoms): 1,613 to 3,871 s each on 16 vCPUs (AMD EPYC, Intel Xeon).", "a RPBE single point in VASP, on the coarse mesh, 13 runs (191 to 193 atoms): 2,391 to 5,220 s each on 16 vCPUs (AMD EPYC, Intel Xeon).", "a search with a learned potential, with no result as it ran out of memory, 4 runs: 32 to 68 s each on 8 vCPUs (AMD EPYC, Intel Xeon).", "a search for forms and paths with the learned potential PET-MAD-S 1.6, which only proposes structures (193 atoms): 5,295 s on 32 vCPUs (AMD EPYC).", "a search for forms and paths with the learned potential PET-OMat-S 1.0, which only proposes structures (193 atoms): 6,501 s on 8 vCPUs (AMD EPYC).", "the choice of the next runs, with any further paths from the learned potential PET-MAD-S 1.6, 9 runs: 3 to 363 s each on 4 vCPUs (AMD EPYC, Intel Xeon).", "a r²SCAN single point in VASP, to screen a proposed structure, 34 runs (191 to 193 atoms): 1,475 to 4,556 s each on 16 vCPUs (AMD EPYC, Intel Xeon).", "a r²SCAN relaxation in VASP, with the guest's force constants, 10 runs (192 to 193 atoms): 5,558 to 16,019 s each on 32 vCPUs (AMD EPYC, Intel Xeon).", "a r²SCAN search for a saddle in VASP, with the guest's force constants and a descent to its ends, 9 runs (193 atoms): 5,501 to 17,852 s each on 32 vCPUs (AMD EPYC, Intel Xeon).", "a r²SCAN search for a saddle in VASP, from an elastic band, with the guest's force constants and a descent to its ends, 3 runs (193 atoms): 22,327 to 40,921 s each on 32 vCPUs (AMD EPYC).", "the choice of the next runs, with any further paths from the learned potential PET-MAD-S 1.6, 3 runs: 3 to 4 s each on 16 vCPUs (Intel Xeon 6975P-C).", "PBEsol single points in VASP, with and without spin, 4 runs (192 to 193 atoms): 3,915 to 6,001 s each on 16 vCPUs (AMD EPYC, Intel Xeon).", "a search with a learned potential, with no result as it ran out of memory, 2 runs: 79 to 99 s each on 4 vCPUs (AMD EPYC).", "a search for single sites' forms with the learned potential PET-MAD-S 1.6, which only proposes structures, 2 runs (191 atoms): 343 to 388 s each on 16 vCPUs (Intel Xeon).", "a search for single sites' forms with the learned potential PET-OMat-S 1.0, which only proposes structures, 2 runs (191 atoms): 324 to 372 s each on 4 vCPUs (AMD EPYC).", "a r²SCAN relaxation in VASP, 2 runs (191 atoms): 2,583 to 3,665 s each on 32 vCPUs (AMD EPYC, Intel Xeon).", "a search for the guest's forms at a vacancy with the learned potential PET-MAD-S 1.6, which only proposes structures, 3 runs (192 atoms): 348 to 614 s each on 32 vCPUs (AMD EPYC, Intel Xeon).", "a search for the guest's forms at a vacancy with the learned potential PET-OMat-S 1.0, which only proposes structures, 2 runs (192 atoms): 159 to 230 s each on 8 vCPUs (Intel Xeon).", "a search for the guest's forms at a vacancy with the learned potential PET-MAD-S 1.6, which only proposes structures (192 atoms): 384 s on 8 vCPUs (AMD EPYC)."]}